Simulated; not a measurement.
{"title": "Ordered monolayers of R–COOH (R = octadecyl) on bare Ti(0001)", "method": "Plane-wave PAW DFT in VASP 6.6.1, at 0 K with no vibrations. rev-vdW-DF2 relaxed the structures, and r²SCAN+rVV10, optB88-vdW and BEEF-vdW are single points on those. The three vdW-DFs use VASP's recommended PAW datasets at 500 eV, and r²SCAN+rVV10 harder ones at 600 eV. The single points have real-space projectors, a dipole correction and on a metal a finer mesh of k-points than the relaxations. Smearing is Gaussian, of 0.15 eV on a metal and otherwise 0.03, and energies are extrapolated to none. At each density, rigid molecules with extended chains were packed from random starts, the learned potential PET-MAD-S with D3 relaxed and varied the best of those, and DFT relaxed the lowest few. The free molecule is the lowest of up to four conformers, with its chain extended. A second search on the potential began from the lowest arrangements of the heads and their protons that it had found with ethyl tails.", "known_errors": "This kind of calculation missed our marks against measured monolayers, each of which was compared at its measured density, or else at the one with the lowest energy per molecule. For 33 layers the change of work function was off by 0.5 to 0.6 eV (69 to 87%, by the functional), mostly too negative, which is about as poor as guessing one value. Only 8 of those were measured from a clean face, and there rev-vdW-DF2 was off by 0.4 eV (56%). The tilts of 22 were off by 23° (109%), mostly too large. The thicknesses of 13 were off by 18%, and the densities of 18 by 19%, both mostly too small. The energies are unchecked. A second, harder search of 55 random layers found a packing over 0.1 eV lower for 3 of them, by up to 0.3 eV (16%). It moved their changes of work function, which depend strongly on the packing, by about 0.14 eV (12%) on average, and by up to 1.6 eV. Finer k-points moved 16 layers' energies by at most 0.02 eV (0.3% on average). The layer is a perfect crystal with at most three molecules in its cell, on a flat face. So small a cell can space the heads unevenly, which overstates a layer's crowding. A real layer has disordered chains, domains and pinholes, and may rebuild the face, as thiolates do on Cu, Ag and Au by binding adatoms. The search started from the stated form of the head, with acidic protons free to move, so another form may be lower. No barrier to forming the layer, or to its falling apart, was calculated. The energies leave out the entropy that a gas loses on binding, and any solvent, so they don't by themselves say which density forms. ", "face": {"name": "bare Ti(0001)", "made": "The slab was cut from the bulk crystal, with 4 atomic layers. The lowest 2 are held at the bulk's places. It keeps the lattice constants of r²SCAN+rVV10, and was relaxed again in each layer's own cell.", "caveat": "This slab's lowest state is magnetic in r²SCAN+rVV10, and more weakly so in RPBE, which wasn't checked against a measurement. The values here are with no spin."}, "molecule": {"formula": "C₁₉H₃₈O₂", "smiles": "OC(=O)CCCCCCCCCCCCCCCCCC", "R": "octadecyl"}, "equation": "R–COOH → RCOO* + ½ H₂", "notation": "* marks what is on the face, and a negative energy is downhill from the clean face and the gas. A tilt is from the face's normal, and the thickness runs from the clean face's highest atom to each molecule's highest, both other than H, and is averaged over the cell's molecules. The change of work function is that of the vacuum level over the face, against that under the slab.", "layers": [{"molecules_per_nm²": 5.39, "area_per_molecule_Å²": 18.6, "molecules_in_the_cell": 2, "k_points": "6×9", "energy_of_the_equation_per_molecule_eV": {"rev-vdW-DF2": -5.99, "r²SCAN+rVV10": -6.53, "optB88-vdW": -6.75, "BEEF-vdW": -4.76}, "energy_per_area_in_rev-vdW-DF2_eV_per_nm²": -32.3, "change_of_work_function_eV": {"rev-vdW-DF2": -1.41, "r²SCAN+rVV10": -1.67, "optB88-vdW": -1.34, "BEEF-vdW": -1.25}, "work_function_of_the_clean_slab_eV": {"rev-vdW-DF2": 4.55, "r²SCAN+rVV10": 4.62, "optB88-vdW": 4.58, "BEEF-vdW": 4.53}, "tilt_of_each_tail_degrees": [28, 30], "thickness_Å": 21.9, "gauche_bonds_within_the_cell's_tails": 0, "each_molecule's_bonds_to_the_face_Å": ["O–Ti 2.05, O–Ti 2.07, O–Ti 2.07, O–Ti 2.12, O–Ti 2.13, O–Ti 2.19, C–Ti 2.30, C–Ti 2.40, C–Ti 2.53", "O–Ti 2.02, O–Ti 2.05, O–Ti 2.06, O–Ti 2.10, O–Ti 2.17, C–Ti 2.28, C–Ti 2.31, O–Ti 2.41, C–Ti 2.50"], "packings_relaxed_with_the_potential": 236, "DFT's_other_packings_above_it_eV_per_molecule": [0.25, 0.3, 0.41], "doubts": ["Some of these results are doubtful; see the notes after them."], "notes_on_the_results": {"doubts": ["A carboxylate has bent over, and binds through its carbon too, with two single C–O bonds. Its dipole is unlike the upright form's.", "A run with spin in rev-vdW-DF2, on the relaxations' k-points, kept 2.9 μB a cell, which the values leave out."]}}, {"molecules_per_nm²": 4.49, "area_per_molecule_Å²": 22.3, "molecules_in_the_cell": 1, "k_points": "9×9", "energy_of_the_equation_per_molecule_eV": {"rev-vdW-DF2": -6.36, "r²SCAN+rVV10": -6.87, "optB88-vdW": -7.1, "BEEF-vdW": -5.42}, "energy_per_area_in_rev-vdW-DF2_eV_per_nm²": -28.6, "change_of_work_function_eV": {"rev-vdW-DF2": -1.46, "r²SCAN+rVV10": -1.72, "optB88-vdW": -1.39, "BEEF-vdW": -1.31}, "work_function_of_the_clean_slab_eV": {"rev-vdW-DF2": 4.59, "r²SCAN+rVV10": 4.62, "optB88-vdW": 4.59, "BEEF-vdW": 4.53}, "tilt_of_each_tail_degrees": [40], "thickness_Å": 19.6, "gauche_bonds_within_the_cell's_tails": 0, "each_molecule's_bonds_to_the_face_Å": ["O–Ti 2.06, O–Ti 2.06, O–Ti 2.08, O–Ti 2.11, O–Ti 2.18, O–Ti 2.26, C–Ti 2.31, C–Ti 2.34, C–Ti 2.52"], "packings_relaxed_with_the_potential": 231, "DFT's_other_packings_above_it_eV_per_molecule": [0.0, 0.13, 0.17], "doubts": ["Some of these results are doubtful; see the notes after them."], "notes_on_the_results": {"doubts": ["A carboxylate has bent over, and binds through its carbon too, with two single C–O bonds. Its dipole is unlike the upright form's.", "A run with spin in rev-vdW-DF2, on the relaxations' k-points, kept 2.1 μB a cell, which the values leave out."]}}, {"molecules_per_nm²": 3.85, "area_per_molecule_Å²": 26.0, "molecules_in_the_cell": 2, "k_points": "4×8", "energy_of_the_equation_per_molecule_eV": {"rev-vdW-DF2": -6.38, "r²SCAN+rVV10": -6.85, "optB88-vdW": -7.09, "BEEF-vdW": -5.56}, "energy_per_area_in_rev-vdW-DF2_eV_per_nm²": -24.6, "change_of_work_function_eV": {"rev-vdW-DF2": -1.44, "r²SCAN+rVV10": -1.7, "optB88-vdW": -1.38, "BEEF-vdW": -1.31}, "work_function_of_the_clean_slab_eV": {"rev-vdW-DF2": 4.58, "r²SCAN+rVV10": 4.62, "optB88-vdW": 4.58, "BEEF-vdW": 4.53}, "tilt_of_each_tail_degrees": [48, 46], "thickness_Å": 17.6, "gauche_bonds_within_the_cell's_tails": 0, "each_molecule's_bonds_to_the_face_Å": ["O–Ti 2.05, O–Ti 2.07, O–Ti 2.09, O–Ti 2.10, O–Ti 2.21, O–Ti 2.22, C–Ti 2.28, C–Ti 2.33, C–Ti 2.51", "O–Ti 2.05, O–Ti 2.07, O–Ti 2.08, O–Ti 2.11, O–Ti 2.19, O–Ti 2.28, C–Ti 2.32, C–Ti 2.34, C–Ti 2.52"], "packings_relaxed_with_the_potential": 240, "DFT's_other_packings_above_it_eV_per_molecule": [0.19, 0.2, 0.43], "doubts": ["Some of these results are doubtful; see the notes after them."], "notes_on_the_results": {"doubts": ["A carboxylate has bent over, and binds through its carbon too, with two single C–O bonds. Its dipole is unlike the upright form's.", "A run with spin in rev-vdW-DF2, on the relaxations' k-points, kept 3.9 μB a cell, which the values leave out."]}}], "between_the_densities": {"molecules_per_nm²_with_the_lowest_energy_per_molecule": {"rev-vdW-DF2": 3.85, "r²SCAN+rVV10": 4.49, "optB88-vdW": 4.49, "BEEF-vdW": 3.85}, "one_density_is_within_0.05_eV_of_the_lowest_in_every_method": true, "energy_of_each_added_molecule_eV": {"from 3.85 to 4.49 per nm²": {"rev-vdW-DF2": -6.2, "r²SCAN+rVV10": -7.0, "optB88-vdW": -7.2, "BEEF-vdW": -4.6}, "from 4.49 to 5.39 per nm²": {"rev-vdW-DF2": -4.2, "r²SCAN+rVV10": -4.8, "optB88-vdW": -5.0, "BEEF-vdW": -1.5}}, "note": "An added molecule's energy is a small difference between two layers, which magnifies their errors several times."}, "structure_of_one_layer": {"molecules_per_nm²": 4.49, "cell_Å": [[4.391, 2.535, 0.0], [-4.391, 2.535, 0.0], [0.0, 0.0, 54.0]], "atoms_Å": ["Ti 0.00 1.69 1.00 held", "Ti 1.46 0.85 3.31 held", "Ti -0.03 1.53 5.65", "Ti -3.00 3.40 8.03", "Ti 2.93 1.69 1.00 held", "Ti 0.00 3.38 3.31 held", "Ti -1.63 4.32 5.72", "Ti 0.01 3.37 7.66", "Ti -2.93 1.69 1.00 held", "Ti -1.46 0.85 3.31 held", "Ti 1.58 4.33 5.66", "Ti 2.88 3.43 8.01", "O -0.17 4.85 9.10", "C -1.42 4.24 9.54", "O -1.37 2.83 9.17", "C -1.61 4.47 11.02", "C -2.96 4.03 11.57", "C -3.20 4.61 12.97", "C -4.54 4.23 13.59", "C -4.79 4.90 14.94", "C -6.12 4.53 15.58", "C -6.38 5.24 16.90", "C -7.72 4.88 17.54", "C -7.99 5.60 18.86", "C -9.32 5.24 19.50", "C -9.59 5.97 20.81", "C -10.92 5.61 21.46", "C -11.19 6.35 22.77", "C -12.52 5.98 23.42", "C -12.77 6.72 24.73", "C -14.10 6.35 25.40", "C -14.33 7.07 26.73", "C -15.65 6.69 27.39", "H -1.48 5.55 11.17", "H -0.78 3.97 11.58", "H -3.03 2.93 11.59", "H -3.76 4.39 10.89", "H -3.13 5.71 12.92", "H -2.38 4.30 13.65", "H -5.36 4.50 12.90", "H -4.60 3.13 13.71", "H -4.74 6.00 14.81", "H -3.96 4.65 15.64", "H -6.17 3.43 15.73", "H -6.94 4.76 14.87", "H -5.56 5.02 17.61", "H -6.34 6.34 16.74", "H -8.54 5.09 16.83", "H -7.76 3.78 17.72", "H -7.16 5.39 19.57", "H -7.95 6.70 18.69", "H -9.35 4.14 19.68", "H -10.14 5.45 18.79", "H -8.77 5.76 21.53", "H -9.55 7.07 20.63", "H -10.96 4.52 21.64", "H -11.74 5.82 20.74", "H -10.36 6.14 23.48", "H -11.15 7.44 22.59", "H -12.56 4.89 23.59", "H -13.35 6.20 22.71", "H -11.94 6.50 25.43", "H -12.74 7.81 24.56", "H -14.93 6.58 24.70", "H -14.14 5.26 25.56", "H -13.49 6.84 27.41", "H -14.29 8.16 26.56", "H -15.79 7.23 28.34", "H -15.68 5.61 27.61", "H -16.50 6.92 26.74"]}, "run_times": ["rev-vdW-DF2 relaxation of a molecule in VASP, with the learned potential PET-MAD-S choosing the steps, 2 runs (59 atoms): 527 to 528 s each on 32 vCPUs (AMD EPYC).", "single points of a molecule in VASP, in rev-vdW-DF2, optB88-vdW, BEEF-vdW (59 atoms): 360 s on 32 vCPUs (Intel Xeon).", "single points of a molecule in VASP, in r²SCAN+rVV10 (59 atoms): 431 s on 32 vCPUs (AMD EPYC).", "rev-vdW-DF2 relaxation of a molecule in VASP, with the learned potential PET-MAD-S choosing the steps (2 atoms): 160 s on 8 vCPUs (AMD EPYC).", "single points of a molecule in VASP, in rev-vdW-DF2, optB88-vdW, BEEF-vdW (2 atoms): 206 s on 8 vCPUs (AMD EPYC).", "single points of a molecule in VASP, in r²SCAN+rVV10 (2 atoms): 183 s on 8 vCPUs (AMD EPYC).", "search over packings with the learned potential PET-MAD-S and D3, 12 runs (40 to 144 atoms): 158 to 1,180 s each on 32 vCPUs (AMD EPYC, Intel Xeon).", "rev-vdW-DF2 relaxation in VASP, with the learned potential PET-MAD-S choosing the steps, 13 runs (70 to 144 atoms): 1,708 to 23,187 s each on 32 vCPUs (AMD EPYC, Intel Xeon).", "rev-vdW-DF2 relaxation in VASP, with the learned potential PET-MAD-S choosing the steps, 6 runs (12 to 28 atoms): 711 to 2,762 s each on 16 vCPUs (AMD EPYC, Intel Xeon).", "single points in VASP, in rev-vdW-DF2, optB88-vdW, BEEF-vdW, 3 runs (70 to 144 atoms): 2,621 to 7,508 s each on 32 vCPUs (AMD EPYC).", "single points in VASP, in r²SCAN+rVV10, 6 runs (12 to 144 atoms): 5,582 to 19,545 s each on 32 vCPUs (AMD EPYC, Intel Xeon).", "single points in VASP, in rev-vdW-DF2, with spin, 3 runs (70 to 144 atoms): 1,210 to 3,072 s each on 32 vCPUs (AMD EPYC).", "single points in VASP, in rev-vdW-DF2, optB88-vdW, BEEF-vdW, 3 runs (12 to 28 atoms): 3,110 to 8,777 s each on 16 vCPUs (Intel Xeon).", "search over packings with the learned potential PET-MAD-S and D3, 6 runs (22 to 70 atoms): 115 to 438 s each on 16 vCPUs (AMD EPYC, Intel Xeon)."]}